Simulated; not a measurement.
{"series": "Pairs of Si on a site of Y with a defect on a site of Y in bixbyite Y2O3, at the charge +1", "what_changes": "the partner", "about": "These values are gathered from the members' own records, and the series may have further members that aren't given here. A pair of members is compared in the methods that have both. The methods disagree on it if two put it in opposite orders, each by more than any stated margin, and it's otherwise too close to tell if one is within that margin. Signs are counted likewise. A percentage is null where the mean size is within the margin. Agreement between methods doesn't show that they're right.", "quantities": [{"quantity": "the relaxation volume with the Fermi level tied to the conduction band's edge, in Å³", "methods_and_checks": ["Plane-wave PAW DFT, from supercells' stresses, with each method on its own lattice. Against measurements, and as a share of their mean size, HSE06 missed the volumes of 12 dopants in Si, Ge, GaAs and diamond by 20% on average, the pressure shifts of 16 levels in Si, Ge, GaAs and InP by 19%, and the traceless dipoles of 6 defects in Si and diamond by 26%, with every clear sign right. Most of those levels' shifts are largely the band's own. No other host was checked, and so no oxide or nitride."], "members": [{"member": "Al on a site of Y", "HSE06": -20.6, "DD-r²SCAN": -21.6, "r²SCAN": -21.6}, {"member": "Ca on a site of Y", "HSE06": -3.4, "DD-r²SCAN": -4.2, "r²SCAN": -4.6}], "agreement": {"margin": 0.7, "all methods": {"on_each_member's_sign": {"agree": 2, "disagree": 0}, "on_each_pair's_order": {"agree": 1, "disagree": 0}}, "DD-r²SCAN against HSE06": {"on_each_member's_sign": {"agree": 2, "disagree": 0}, "on_each_pair's_order": {"agree": 1, "disagree": 0}, "mean_difference": -0.9, "mean_absolute_difference_as_percent_of_the_mean_size": 7.5, "mean_absolute_difference_in_changes_between_members_as_percent_of_their_mean_size": 1.2}, "r²SCAN against HSE06": {"on_each_member's_sign": {"agree": 2, "disagree": 0}, "on_each_pair's_order": {"agree": 1, "disagree": 0}, "mean_difference": -1.1, "mean_absolute_difference_as_percent_of_the_mean_size": 9.2, "mean_absolute_difference_in_changes_between_members_as_percent_of_their_mean_size": 1.2}}}]}